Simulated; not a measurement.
{"reaction": "RhCl3 + NH3 → RhH(NH2)Cl3", "what": "Oxidative addition in the gas: the metal inserts into the N–H bond of NH3.", "about": "One reaction of two uncharged molecules in the gas. The first is a precursor for atomic layer or chemical vapour deposition, a fragment of one or the product of its earlier exchanges, and the other a co-reactant, etchant, by-product or radical that it may meet. Such reactions run where doses overlap, and are only analogues of those on a surface. The reaction was listed by rule, so the same pair may react faster in another way, and its molecules may never have been made. Each is taken as a monomer, though some, such as BH3 and many of Al's, dimerise. Formulas show which atoms are joined, and no multiple bonds.", "method": {"program": "PySCF 2.15.1, in Gaussian basis sets with density fitting. Elements beyond Kr have scalar-relativistic core potentials, and lighter ones no relativity.", "search": "The learned potential OrbMol-v2 searched each molecule's shapes, conformers and spins. It sought the path from random guesses with the bonds half made, and by drawing the free molecules together, and followed each saddle down on both sides. Isomers of one complex are taken to interconvert freely.", "structures": "The lowest few forms of each molecule and the lowest path's saddles were relaxed in ωB97X-D3(BJ), in def2-TZVP with def2-SVP on C and H. So were that path's intermediates, and the reactants' complex and the deepest one where the potential binds them by over 34 kJ/mol, in one whole spin. That functional also gave the harmonic vibrations (by finite differences), the dipoles, the Mayer bond orders and the Hirshfeld charges, whose free atoms are spherical, spin-restricted Hartree–Fock ones.", "energies": "Single points on those structures in def2-TZVPD, with no counterpoise correction. ωB97M-V is the main method, and each molecule has the spin that is lowest in it. Open shells are unrestricted, and so is a singlet saddle, pair's complex or molecule with a partly filled d shell, where ωB97X-D3(BJ) finds that lower. Those states were tested for stability only in that functional, from which the others start. The d⁰ molecules of Cr, Ru and Os were tested too, unless a doubt says otherwise, but are taken as open shells only where all four functionals prefer that by 8 kJ/mol or more, since exact exchange favours it. Other singlet molecules are restricted and untested. r²SCAN has no exact exchange, and usually puts barriers too low. Spin–orbit coupling is left out, but for the levels of free O, OH and halogen atoms, which are from separate first-order PBE0 runs in our DFT code.", "CCSD(T)": "On restricted Hartree–Fock orbitals with a frozen core, in def2-TZVPP, plus MP2's change on going to def2-QZVPP. It isn't extrapolated to a complete basis. Transition metals' outer s and p shells, and the d shells of Ga to Br and In to I, are correlated in these valence bases with no counterpoise correction, which overbinds their saddles and complexes (by up to 26 kJ/mol, or 39%, in a few tests in MP2).", "thermal_terms": "Ideal gases at 1 bar, of rigid rotors with unscaled harmonic vibrations, each in one conformer. The entropy of modes under about 100 cm⁻¹ is damped by Grimme's formula. All the methods share these terms.", "rates": "Transition-state theory from the free reactants over each saddle, with Eckart's tunnelling. That is in series with their meeting, as hard spheres 5 Å across, and with the products' parting, by detailed balance with such a meeting (or for a single product, with its falling apart at kT/h). They're forward rates, in the limit of high pressure, with any complex in a steady state. An error of 10 kJ/mol changes one eightfold at 300 °C. The shared entropies' error can be tenfold too, and isn't in the spread."}, "known_errors": ["Against measurements on small molecules, ωB97M-V missed three of our five marks. Its reaction enthalpies are off by 7 kJ/mol on average (8%) in 27 cases with no transition metal, which passed, and by 20 (24%) in 14 with one, which missed. Its 16 rates of abstraction are off threefold on average, which passed. Its 12 other rates are off twentyfold, and their changes between like cases by 106%, which missed. The worst are its only two of transition metals: Ti(NMe2)4 with NH3 is ten million times too slow, for no known reason, and Fe(CO)4 with H2, which changes spin, 20,000 times too fast. Its 20 activation energies are off by 7 kJ/mol (42%), which missed. In that order CCSD(T), which lacks that Ti case, is off by 6%, 16%, elevenfold, eightfold and 21%. Four more cases have no calculated rate. Nearly all the rates are of silanes and germanes, and none is of Mo, W, Ru, Rh or Ir, nor of an exchange between centres, a silylation, an addition to an oxo or a transfer of O.", "In 47 random cases with a rate, most of them small, a separate search from other random starts gave one over ten times higher in 1 (2%), by 300,000 times, and over ten times lower in 2.", "DFT refines only the potential's lowest saddle for a stage, unless that fails. "], "molecules": {"RhCl3": {"spin": "singlet", "other_spins_over_it_kJ_mol": {"triplet": {"ωB97M-V": 8.6, "PW6B95-D3(BJ)": -3.1, "PBE0-D3(BJ)": -10.5, "r²SCAN-D4": -22.6}, "quintet": {"ωB97M-V": 30.4, "PW6B95-D3(BJ)": 22.2, "PBE0-D3(BJ)": 11.1, "r²SCAN-D4": -10.9}}, "charges_e": ["Rh +0.47"], "dipole_D": 2.44, "symmetry_number": 3}, "NH3": {"spin": "singlet", "reacting_bonds": ["N–H 1.01 Å, order 1.00"], "charges_e": ["N -0.33"], "dipole_D": 1.7, "symmetry_number": 3}, "RhH(NH2)Cl3": {"spin": "triplet", "other_spins_over_it_kJ_mol": {"singlet, as one determinant that mixes spins (⟨S²⟩ is 1.01 in ωB97M-V), so the pure spin's gap can be twice this": {"ωB97M-V": 7.5, "PW6B95-D3(BJ)": 8.3, "PBE0-D3(BJ)": 8.7, "r²SCAN-D4": 11.1}}, "reacting_bonds": ["Rh–N 1.95 Å, order 0.87", "Rh–H 1.49 Å, order 0.92"], "charges_e": ["Rh +0.48"], "dipole_D": 4.6, "symmetry_number": 1}}, "the_parted_bond_in_the_product": "N–H 2.39 Å, order 0.00", "reaction_enthalpy_at_298_K_kJ_mol": {"ωB97M-V": 56.8, "PW6B95-D3(BJ)": 37.8, "PBE0-D3(BJ)": 17.6, "r²SCAN-D4": -29.9, "CCSD(T)": 36.2, "range": "86.7 kJ/mol, 243% of their mean size", "signs": "differ"}, "of_which_zero_point_kJ_mol": -1.7, "reaction_entropy_at_298_K_J_mol_K": -139.5, "ωB97M-V_reaction_free_energy_at_1_bar_kJ_mol": {"100 °C": 108.6, "200 °C": 122.0, "300 °C": 134.9, "400 °C": 147.5}, "paths": [{"whole_spin": "singlet", "tries": 216, "path": "The lowest found, which DFT didn't confirm whole, so it has no rate. A lower one may exist.", "another_search": "Those tries were in two searches, of which the other found no path.", "stages": [{"no_saddle_in_DFT": "The potential has one between the reactants' complex and the product. DFT converged one from it, but its descents didn't reach those minima.", "electronic_energy_of_the_potentials_saddle_over_the_free_reactants_kJ_mol": {"ωB97M-V": 128.0, "PW6B95-D3(BJ)": 121.6, "PBE0-D3(BJ)": 108.4, "r²SCAN-D4": 78.8, "range": "49.2 kJ/mol, 45% of their mean size", "signs": "agree"}}], "lowest_complexes_found": [{"what": "the reactants' complex", "enthalpy_over_the_free_reactants_at_298_K_kJ_mol": {"ωB97M-V": -149.2, "PW6B95-D3(BJ)": -137.2, "PBE0-D3(BJ)": -145.6, "r²SCAN-D4": -139.3, "range": "12.0 kJ/mol, 8% of their mean size", "signs": "agree"}, "entropy_at_298_K_J_mol_K": -143.5, "parting": ["N–H 1.02 Å, order 0.94"], "forming": ["Rh–N 1.96 Å, order 0.80", "Rh–H 2.46 Å, order 0.03"], "charge_on_the_first_reactants_atoms_e": -0.36}]}, {"whole_spin": "triplet", "tries": 192, "path": "The lowest found. A lower one may exist.", "stages": [{"saddle_between": "the reactants' complex and the product, by descents in DFT", "imaginary_mode_cm-1": "1162i", "enthalpy_over_the_free_reactants_at_298_K_kJ_mol": {"ωB97M-V": 75.6, "PW6B95-D3(BJ)": 57.8, "PBE0-D3(BJ)": 38.3, "r²SCAN-D4": -4.9, "CCSD(T)": 55.5, "range": "80.5 kJ/mol, 173% of their mean size", "signs": "differ"}, "of_which_zero_point_kJ_mol": -4.6, "entropy_at_298_K_J_mol_K": -144.6, "parting": ["N–H 1.67 Å, order 0.24"], "forming": ["Rh–N 1.94 Å, order 0.82", "Rh–H 1.55 Å, order 0.71"], "other_bonds_between_the_two": ["Cl–N 4.14 Å, order 0.13"], "charge_on_the_first_reactants_atoms_e": -0.21, "spin_on_them": 1.5, "structure_Å": "Rh 0.00 0.00 0.00; Cl 2.24 -0.18 -0.01; Cl -0.34 -1.65 -1.43; Cl -2.15 0.14 0.65; N 0.28 1.61 1.05; H 1.19 2.06 1.10; H -0.51 2.18 1.36; H 0.01 1.43 -0.59"}]}], "rates": {"whole_spin": "triplet", "°C": [100, 200, 300, 400], "log10_rate_constant_cm3_per_molecule_and_s": {"ωB97M-V": [-24.1, -21.8, -20.2, -19.1], "PW6B95-D3(BJ)": [-21.6, -19.8, -18.6, -17.7], "PBE0-D3(BJ)": [-18.9, -17.7, -16.8, -16.1], "r²SCAN-D4": [-13.4, -13.3, -13.1, -13.0], "CCSD(T)": [-21.3, -19.6, -18.4, -17.5], "range": [10.7, 8.5, 7.1, 6.1]}, "ωB97M-V_log10_chance_per_collision": [-14.9, -12.6, -11.1, -9.9], "ωB97M-V_limited_at_300_°C_by": "a saddle", "ωB97M-V_tunnelling_factor_at_the_highest_saddle": [2.3, 1.7, 1.4, 1.3]}, "doubts": ["A single product has to lose its energy in collisions, so at a reactor's low pressure the rate can be far lower, or the product may fall apart in another way.", "Some of these results are doubtful; see the notes after them."], "notes_on_the_results": {"doubts": ["RhCl3 is lower as a triplet in PW6B95-D3(BJ) (3 kJ/mol) and PBE0-D3(BJ) (10 kJ/mol) and r²SCAN-D4 (23 kJ/mol), but every method's values are for the singlet.", "RhCl3 is lower as a quintet in r²SCAN-D4 (11 kJ/mol), but every method's values are for the singlet.", "CCSD(T) is unsure for RhH(NH2)Cl3, whose T1 diagnostic is 0.049.", "In ωB97X-D3(BJ) RhH(NH2)Cl3 has a singlet form at least 212 kJ/mol lower, in which a new H–N bond has formed and a ligand has left the Rh, so it may not last.", "CCSD(T) is unsure for the triplet saddle, whose T1 diagnostic is 0.052.", "The rate is the triplet path's, which the reactants in their lowest spins can reach only by a change of spin. That crossing wasn't calculated, and can make it far slower.", "At 100 °C and 1 bar a complex's free energy in ωB97M-V is 96 kJ/mol under both the free reactants' and the products'. So once collisions have cooled it the pair can be held there, and the products may come far more slowly than this rate, which counts only free reactants."]}, "run_times": ["search over shapes, conformers and spins, with the learned potential OrbMol-v2, 3 runs (4 to 8 atoms): 12 to 49 s each on 4 vCPUs (AMD EPYC, Intel Xeon).", "ωB97X-D3(BJ) relaxations and vibrations, and single points in four functionals, in PySCF, 2 runs (4 to 8 atoms): 2,170 to 4,028 s each on 16 vCPUs (AMD EPYC).", "ωB97X-D3(BJ) relaxations and vibrations, and single points in four functionals, in PySCF (4 atoms): 16 s on 4 vCPUs (AMD EPYC).", "search for a reaction's path, with the learned potential OrbMol-v2, 4 runs (8 atoms): 113 to 317 s each on 16 vCPUs (AMD EPYC, Intel Xeon).", "ωB97X-D3(BJ) relaxation of a complex, its vibrations, and single points in four functionals, in PySCF, 2 runs (8 atoms): 352 to 405 s each on 8 vCPUs (AMD EPYC, Intel Xeon).", "ωB97X-D3(BJ) saddle search and vibrations, and single points in four functionals, in PySCF, 2 runs (8 atoms): 1,112 to 1,931 s each on 8 vCPUs (AMD EPYC).", "CCSD(T) in a triple-zeta basis, and MP2 in that and a quadruple-zeta one, in PySCF, 2 runs (8 atoms): 4,309 to 6,141 s each on 16 vCPUs (AMD EPYC).", "CCSD(T) in a triple-zeta basis, and MP2 in that and a quadruple-zeta one, in PySCF (4 atoms): 411 s on 8 vCPUs (AMD EPYC).", "CCSD(T) in a triple-zeta basis, and MP2 in that and a quadruple-zeta one, in PySCF (4 atoms): 8 s on 4 vCPUs (AMD EPYC)."]}